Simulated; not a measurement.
{"material": "amorphous Si₆₂Al₃₃La₅ oxide", "family": "silicate, aluminate and oxynitride glasses", "design": {"Al": 33, "Mg": 0, "Sr": 0, "La": 5, "Y": 0, "Sc": 0, "Ta": 0, "Ti": 0, "nitrogen": 0}, "nominal_atomic_percent": {"Si": 22.06, "Al": 11.74, "La": 1.78, "O": 64.41}, "method": "One small cell of this glass, which a learned potential quenched from the melt. r²SCAN in the DFT code relaxed the atoms without spin, in a cell whose volume the potential had set, and HSE06 was run on the result. A gap lies between a cell's highest filled and lowest empty levels at Γ, so tail and defect states count. The formation energy is from the elements' crystals and O₂ and N₂ molecules, with no correction. The quench is many orders of magnitude faster than any real melt's, and the glass has no hydrogen or pores, so a deposited film may be denser or lighter. This composition may crystallise or unmix when it is really melted.", "check_against_measurements": "None of these values has been checked against measurements.", "atoms_in_the_cell": {"Al": 9, "La": 1, "O": 51, "Si": 18}, "shows_crystalline_order": false, "formation_energy_ev_per_atom": -2.975, "r2scan_gap_ev": 4.446, "hse06_gap_ev": 5.604, "relaxation": {"converged": true, "steps": 7, "energy_change_ev": -0.113, "largest_force_left_ev_per_angstrom": 0.037}, "structure_from_the_learned_potential": {"cubic_cell_side_angstrom": 10.406, "positions_angstrom": {"Al": [[1.319, 5.088, 2.515], [1.492, 2.866, 4.221], [3.504, 8.827, 4.309], [3.167, 7.173, 6.591], [5.355, 0.525, 5.594], [8.581, 8.511, 9.876], [7.697, 10.16, 1.999], [0.731, 5.211, 5.771], [1.45, 0.726, 9.543]], "La": [[0.223, 8.895, 1.942]], "O": [[2.695, 2.977, 5.466], [6.033, 6.027, 2.119], [1.154, 3.403, 8.874], [10.377, 6.63, 2.57], [8.592, 5.813, 7.709], [6.583, 0.937, 1.575], [4.49, 7.742, 5.581], [6.156, 3.514, 1.208], [0.463, 4.837, 0.97], [4.968, 4.383, 5.526], [0.528, 9.274, 7.01], [6.564, 4.942, 8.55], [4.105, 1.813, 1.662], [2.405, 8.643, 2.8], [0.005, 9.219, 4.478], [6.463, 9.536, 5.665], [0.496, 1.463, 4.282], [1.579, 1.432, 0.716], [2.923, 1.535, 8.784], [5.352, 1.72, 9.783], [9.625, 7.232, 0.222], [8.314, 5.097, 1.527], [8.823, 3.199, 8.405], [6.44, 7.219, 7.079], [9.17, 0.532, 6.067], [0.174, 3.732, 6.561], [8.795, 0.241, 3.277], [3.024, 7.622, 8.229], [6.722, 7.185, 4.429], [2.796, 6.02, 2.403], [7.08, 8.551, 2.22], [0.835, 4.55, 4.166], [6.933, 4.128, 3.676], [3.646, 3.862, 7.826], [3.996, 10.381, 4.684], [0.159, 1.209, 8.215], [6.044, 1.985, 4.965], [3.097, 3.558, 0.093], [7.441, 3.822, 6.231], [2.208, 8.17, 5.448], [2.579, 5.513, 6.199], [2.086, 3.267, 2.571], [4.194, 9.748, 9.342], [7.222, 7.498, 9.523], [8.826, 9.528, 8.465], [5.016, 0.87, 7.281], [1.632, 9.414, 9.759], [8.847, 9.74, 0.714], [4.62, 7.917, 2.944], [3.391, 7.761, 0.454], [0.091, 6.817, 5.886]], "Si": [[6.216, 7.419, 2.902], [6.329, 3.535, 5.071], [7.853, 4.323, 7.697], [3.531, 4.108, 6.202], [9.762, 0.379, 4.538], [0.608, 8.309, 5.707], [5.585, 2.003, 0.985], [9.693, 5.917, 1.218], [6.119, 7.99, 5.72], [2.685, 2.49, 1.289], [4.51, 0.82, 8.751], [6.875, 4.632, 2.132], [3.043, 8.593, 9.498], [7.176, 6.491, 8.299], [10.345, 2.942, 7.926], [9.75, 10.29, 7.445], [3.287, 7.475, 2.024], [2.749, 3.228, 8.978]]}}, "structure_relaxed_by_dft": {"cubic_cell_side_angstrom": 10.406, "positions_angstrom": {"Al": [[1.315, 5.096, 2.509], [1.511, 2.844, 4.211], [3.495, 8.869, 4.309], [3.172, 7.192, 6.58], [5.364, 0.534, 5.571], [8.543, 8.506, 9.906], [7.682, 10.164, 2.003], [0.744, 5.196, 5.755], [1.466, 0.75, 9.532]], "La": [[0.158, 8.85, 2.007]], "O": [[2.725, 2.973, 5.449], [6.026, 6.027, 2.097], [1.159, 3.36, 8.894], [10.382, 6.607, 2.593], [8.597, 5.807, 7.73], [6.548, 0.935, 1.616], [4.485, 7.768, 5.573], [6.162, 3.515, 1.201], [0.453, 4.84, 0.975], [5.007, 4.368, 5.559], [0.465, 9.237, 7.042], [6.556, 4.929, 8.5], [4.102, 1.814, 1.654], [2.395, 8.651, 2.82], [10.381, 9.209, 4.527], [6.456, 9.53, 5.618], [0.501, 1.444, 4.303], [1.582, 1.442, 0.706], [2.95, 1.538, 8.787], [5.389, 1.718, 9.778], [9.613, 7.251, 0.271], [8.314, 5.102, 1.52], [8.821, 3.205, 8.411], [6.449, 7.223, 7.069], [9.144, 0.542, 6.085], [0.184, 3.733, 6.577], [8.801, 0.224, 3.282], [3.039, 7.629, 8.227], [6.698, 7.16, 4.423], [2.783, 6.042, 2.407], [7.114, 8.53, 2.234], [0.828, 4.518, 4.157], [6.937, 4.137, 3.663], [3.64, 3.877, 7.817], [3.981, 0.021, 4.675], [0.146, 1.198, 8.214], [6.073, 1.981, 4.92], [3.115, 3.572, 0.087], [7.487, 3.803, 6.211], [2.196, 8.203, 5.466], [2.601, 5.517, 6.172], [2.094, 3.265, 2.557], [4.225, 9.746, 9.322], [7.213, 7.459, 9.532], [8.767, 9.535, 8.478], [5.032, 0.896, 7.266], [1.651, 9.444, 9.715], [8.829, 9.751, 0.717], [4.629, 7.944, 2.925], [3.349, 7.784, 0.458], [0.111, 6.798, 5.886]], "Si": [[6.215, 7.412, 2.897], [6.359, 3.527, 5.058], [7.86, 4.323, 7.679], [3.551, 4.106, 6.189], [9.747, 0.375, 4.561], [0.602, 8.299, 5.731], [5.585, 2.006, 0.986], [9.694, 5.917, 1.238], [6.121, 7.985, 5.705], [2.69, 2.493, 1.271], [4.547, 0.816, 8.742], [6.876, 4.64, 2.12], [3.058, 8.615, 9.493], [7.167, 6.476, 8.296], [10.339, 2.938, 7.937], [9.701, 10.276, 7.46], [3.28, 7.497, 2.041], [2.767, 3.227, 8.974]]}}, "run_times": ["a learned potential's quench at 7 K/ps in LAMMPS, 4 melts to a run, 4 runs (399 atoms): 3,549 to 3,982 s each on 4 vCPUs (AMD EPYC).", "a learned potential's quench of 6 small cells in LAMMPS (79 atoms): 274 s on 4 vCPUs (AMD EPYC).", "r²SCAN relaxation, 6 runs (79 to 81 atoms): 25 to 67 s each on 16 vCPUs (AMD EPYC, Intel Xeon).", "r²SCAN single point, 6 runs (79 to 81 atoms): 6 to 11 s each on 16 vCPUs (AMD EPYC).", "HSE06 single point, 6 runs (79 to 81 atoms): 12 to 23 s each on 16 vCPUs (AMD EPYC)."]}